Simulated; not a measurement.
{"series": "Substitutional Ga at the ⟨100⟩ edge dislocation in bcc elements", "what_changes": "the host", "about": "These values are gathered from the members' own records, and the series may have further members that aren't given here. A pair of members is compared in the methods that have both. The methods disagree on it if two put it in opposite orders, each by more than any stated margin, and it's otherwise too close to tell if one is within that margin. Signs are counted likewise. A percentage is null where the mean size is within the margin. Agreement between methods doesn't show that they're right.", "quantities": [{"quantity": "the binding energy at the best place found, in eV (positive for attraction)", "methods_and_checks": ["Plane-wave PAW DFT, on periodic arrays of dislocations 1 to 4 nm apart. PBEsol relaxed the structures, or RPBE those of Fe, Co and Ni, and the other methods are single points. This kind of calculation narrowly missed its check against measurements. r²SCAN gave 9 of 13 bindings within a factor of 1.5 (median error 18%), while H in Al, N in Fe, O in Ta and Ag in Al were 36 to 70% too weak. Differences between like cases had 13 of 16 signs right, but a median error of 53%, where 50% was allowed. That covers only the hosts Al, Fe, Ni, Cu, Ag, Ta and W."], "members": [{"member": "Mo", "PBEsol": 1.2, "r²SCAN": 1.28, "RPBE": 1.11}, {"member": "Ta", "PBEsol": 1.5, "r²SCAN": 1.58, "RPBE": 1.41}, {"member": "W", "PBEsol": 1.7, "r²SCAN": 1.81, "RPBE": 1.6}], "agreement": {"margin": 0.03, "all methods": {"on_each_member's_sign": {"agree": 3, "disagree": 0}, "on_each_pair's_order": {"agree": 3, "disagree": 0}}, "r²SCAN against PBEsol": {"on_each_member's_sign": {"agree": 3, "disagree": 0}, "on_each_pair's_order": {"agree": 3, "disagree": 0}, "mean_difference": 0.09, "mean_absolute_difference_as_percent_of_the_mean_size": 6.1, "mean_absolute_difference_in_changes_between_members_as_percent_of_their_mean_size": 6.0}, "RPBE against PBEsol": {"on_each_member's_sign": {"agree": 3, "disagree": 0}, "on_each_pair's_order": {"agree": 3, "disagree": 0}, "mean_difference": -0.0933, "mean_absolute_difference_as_percent_of_the_mean_size": 6.4, "mean_absolute_difference_in_changes_between_members_as_percent_of_their_mean_size": 2.0}}}]}